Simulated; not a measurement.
{"material": "P-3m1 SbTe(0001) on Pm-3m SrTiO₃(110)", "family": "junctions of semiconductors and insulators", "design": {"substrate": "SrTiO3", "film": "SbTe", "fit": 1}, "method": "Our DFT code. r²SCAN+rVV10 with PAW at 480 eV and a dipole correction, on two stoichiometric slabs that meet at one interface, in vacuum. A metal's slab is about 12 Å thick, and another's about 18 to 22 Å, or less in the densest crystals. The learned potential PET-MAD, with D3, thins the strained film, relaxes each slab's far face, and searches the placings of a few stored endings. It moves a magnetic metal, and some other magnets, only as a whole, and those thin as a usual metal does. For up to three pairs of endings, DFT then relaxes up to 6 Å on each side of the interface, with the rest of the film rigid, and the same atoms of each slab alone. The values are those of the pair with the highest work of separation less the cost of its two cuts, which is the potential's less what the bare slabs gain in DFT. Band edges are the unstrained bulk crystals' in HSE06, plus spin–orbit shifts from r²SCAN in VASP where an element is as heavy as Cu (in a magnet, only with Se, Br, Te or I). They are lined up by the atoms' potentials in each slab's middle, and followed to the interface along any field there. Where a metal's carriers enter r²SCAN's own bands, they are read just behind the relaxed atoms. The crystals were relaxed once beforehand in VASP's r²SCAN+rVV10, and PET-MAD ranked their faces.", "check_against_measurements": {"summary": "The valence offsets were compared with published measurements on 103 pairs, whatever face was measured, and the conduction offsets on 40, many of them derived from measured gaps. They were 0.91 and 0.93 eV off (root mean square). Half of the valence offsets were within 0.38 eV, but 19 missed by over 1 eV, and the worst by 3.9 eV. Sorted afterwards, those with a face that is said to be made neutral by a partly filled plane, or with a warning of a field, did no better than predicting no change, and those with a gap of over 6 eV were about 1.2 eV off. The work and the dipole are unchecked. About a fifth of the library was added after this comparison: most of its magnets, ordered alloys and semimetals, every crystal of over 24 atoms, and those with Pr, Nd or a noble gas.", "properties": {"valence offset": {"bar": "missed, with a mean error in a change of 0.92 eV, against a bar of 0.35 and 1.76 for predicting no change", "least_change_taken_as_resolved": "0.95 eV"}, "conduction offset": {"bar": "missed, with a mean error in a change of 0.70 eV, against a bar of 0.35 and 1.42 for predicting no change", "least_change_taken_as_resolved": "0.95 eV"}}}, "no_result": "The band edges of bulk SbTe couldn't be calculated, so no DFT was run on the interface. The electrons did not reach self-consistency.", "run_times": ["r²SCAN+rVV10 potentials and edges of a bulk crystal in our DFT code, 2 runs (5 to 12 atoms): 4 to 6 s each on 16 vCPUs (AMD EPYC).", "HSE06 band edges of a bulk crystal in our DFT code, 2 runs (5 to 12 atoms): 5 to 38 s each on 16 vCPUs (AMD EPYC, Intel Xeon).", "structure search with the learned potential PET-MAD and D3 (200 atoms): 501 s on 16 vCPUs (AMD EPYC)."]}